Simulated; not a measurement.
{"property": "how strain changes a point defect's energies", "host": "monoclinic ZrO2", "formula": "ZrO2", "defect": "F on a site of O paired with Ti on a site of Zr", "symbol": "F_O–Ti_Zr", "method": "Plane-wave PAW DFT, in a supercell of 144 sites with one k-point away from Γ, Gaussian smearing of 0.01 eV and no symmetry, at 0 K and without vibrations, dispersion or spin–orbit coupling. Each charge starts from its own lowest site, structure and spin, which a search of many sites, rebonded shapes and random moves had found in r²SCAN and HSE06, without strain and with an older build. HSE06 relaxed the atoms to 0.005 eV/Å without strain, and to 0.01 at each strain of the series. DD-r²SCAN and r²SCAN each moved the atoms again, without strain. Each method has its own lattice and elastic constants, and its cutoff's middle is 510 eV in HSE06, 570 eV in DD-r²SCAN and 570 eV in r²SCAN. DD-r²SCAN is a dielectric-dependent global hybrid on r²SCAN, whose 20.6% of exact exchange is the inverse of r²SCAN's optical permittivity. Each relaxed cell was searched for lower electronic states, with an open shell's net spin held. A strained one starts from the unstrained structure and magnetic order, so another form may come lower under strain. Dipoles come from the stress less the perfect supercell's, averaged over the defect's own symmetry. Charged formation energies have Kumagai and Oba's correction, with r²SCAN's static permittivity and its slope in the strain. Their dipoles take the band edge's own slope, in place of the program's estimated offset.", "known_error": "Against measurements, and as a share of their mean size, HSE06 missed the volumes of 12 dopants in Si, Ge, GaAs and diamond by 20% on average, the pressure shifts of 16 levels in Si, Ge, GaAs and InP by 19%, and the traceless dipoles of 6 defects in Si and diamond by 26%, with every clear sign right. Most of those levels' shifts are largely the band's own. No other host was checked, and so no oxide or nitride.", "definitions": "Strain and stress are positive in tension. The conventional cell's a lies along x and its b in the plane of x and y, and tensors are listed as xx, yy, zz, yz, xz and xy. The elastic dipole is minus the formation energy's slope in the strain, with the atoms' chemical potentials fixed. The relaxation volume is that energy's slope in the pressure, where 1 Å³ is 6.24 meV/GPa. It's the crystal's change of volume at a fixed number of sites. An atom's listed neighbours are only its nearest, and may leave out bonds that are over about a tenth longer. A charged defect's values depend on where its electrons go, and have the Fermi level tied to the valence band's top unless they name the conduction band. Where a strain splits either edge, dipoles and slopes take its mean, while the series takes the highest valence state and the lowest conduction one. Under biaxial strain the crystal is a film on the named plane with a free face, and under uniaxial stress a bar along the named direction with free sides, both by linear elasticity. The values hold only for the printed form and its copies under the host's symmetry. Any form on an unlike site or along an unlike bond wasn't strained, though it can lie close in energy and have slopes of the other sign.", "notes": ["All the methods share a supercell and k-point that needn't have the host's symmetry. Where an unpaired electron has nearly equal orbitals to choose from, that can pick one or turn the dipole."], "host_crystal": {"space_group": "P2_1/c", "a_b_c_Å": {"HSE06": [5.15, 5.197, 5.323], "DD-r²SCAN": [5.135, 5.199, 5.305], "r²SCAN": [5.153, 5.225, 5.33]}, "β_in_HSE06_degrees": 99.6, "volume_per_atom_Å3": {"HSE06": 11.71, "DD-r²SCAN": 11.65, "r²SCAN": 11.8}, "bulk_modulus_GPa": {"HSE06": 203, "DD-r²SCAN": 185, "r²SCAN": 176}, "elastic_constants_in_HSE06_GPa": {"C11": 344, "C12": 177, "C13": 107, "C15": 45, "C22": 393, "C23": 170, "C25": -6, "C33": 293, "C35": 1, "C44": 87, "C46": -10, "C55": 92, "C66": 130}, "band_gap_eV": {"HSE06": 5.3, "DD-r²SCAN": 6.02, "r²SCAN": 4.15}, "gap_under_pressure_meV_per_GPa": {"HSE06": -3.6, "DD-r²SCAN": 1.9, "r²SCAN": 0.8}, "dipole_to_add_per_unit_charge_for_the_conduction_band_in_HSE06_eV": [0.1, 3.7, -3.5, 0.0, -2.1, 0.0]}, "states": [{"charge": 1, "net_spin_μB": 0, "structure_in_HSE06": {"point_group_within_0.1_Å": "1", "in_words": "One Ti has 5 O at 1.85 to 2.11 Å, 1 F at 2.14 Å and 1 O at 2.32 Å, and lies 0.19 Å from a site of Zr, which in the perfect crystal has 7 neighbours at a mean 2.15 Å. One F has 1 Ti at 2.14 Å, 2 Zr at 2.21 to 2.29 Å and 2 O at 2.47 to 2.52 Å, and lies on a site of O, which in the perfect crystal has 3 neighbours at a mean 2.08 Å.", "nearest_atoms_Å": ["Ti -0.87 -0.61 -0.13", "F 0.85 0.64 0.16", "O 0.37 -1.82 -0.79", "O -2.28 -1.55 0.80", "O -1.39 0.88 -1.41", "O -0.03 -1.10 1.67", "O -1.90 -1.54 -1.72", "Zr 2.21 2.21 -0.57", "Zr 1.70 -0.08 2.15", "O -1.86 1.06 1.13", "O 3.15 1.08 1.10"]}, "Bader_charges_and_volumes_in_HSE06": "Ti +2.43 e and 7.1 Å³; F -0.81 e and 11.7 Å³; the perfect host's O -1.36 e and 12.7 Å³; the perfect host's Zr +2.73 e and 9.8 Å³", "elastic_dipole_eV": {"HSE06": [-8.6, -7.5, -3.9, 0.5, 0.3, 3.6], "DD-r²SCAN": [-9.6, -8.5, -5.2, 0.4, 0.3, 3.7], "r²SCAN": [-8.8, -7.7, -4.6, 0.4, 0.2, 3.5]}, "relaxation_volume_Å3": {"HSE06": -5.0, "DD-r²SCAN": -6.2, "r²SCAN": -6.0}, "relaxation_volume_with_the_Fermi_level_at_the_conduction_band_Å3": {"HSE06": -5.6, "DD-r²SCAN": -5.9, "r²SCAN": -5.8}, "slopes_of_the_formation_energy": {"meV_per_%_of_biaxial_strain": {"(0 0 1)": {"HSE06": 126, "DD-r²SCAN": 130, "r²SCAN": 119}}, "meV_per_%_of_strain_under_uniaxial_stress": {"[1 0 0]": {"HSE06": 52, "DD-r²SCAN": 59, "r²SCAN": 54}}}}, {"charge": 0, "net_spin_μB": 1, "structure_in_HSE06": {"point_group_within_0.04_Å": "1", "in_words": "One Ti has 6 O at 2.03 to 2.25 Å and 1 F at 2.13 Å, and lies on a site of Zr, which in the perfect crystal has 7 neighbours at a mean 2.15 Å. One F has 1 Ti at 2.13 Å, 2 Zr at 2.17 to 2.27 Å and 2 O at 2.50 to 2.53 Å, and lies on a site of O, which in the perfect crystal has 3 neighbours at a mean 2.08 Å. The largest moments, in μB, are 0.87 on Ti.", "nearest_atoms_Å": ["Ti -0.89 -0.58 -0.10", "F 0.87 0.60 0.13", "O 0.39 -1.96 -0.86", "O -0.06 -1.14 1.71", "O -2.39 -1.63 0.88", "O -1.45 0.94 -1.52", "Zr 2.18 2.18 -0.60", "O -1.95 -1.57 -1.75", "O -1.90 1.04 1.10", "Zr 1.67 -0.12 2.12", "O 3.14 1.05 1.07"]}, "Bader_charges_and_volumes_in_HSE06": "Ti +2.11 e and 8.3 Å³; F -0.81 e and 11.8 Å³", "elastic_dipole_eV": {"HSE06": [-3.6, -4.6, -4.5, -0.2, -0.7, 2.5], "DD-r²SCAN": [-3.8, -5.2, -4.6, -0.1, -0.9, 2.5], "r²SCAN": [-3.9, -5.4, -4.7, -0.1, -1.0, 2.5]}, "relaxation_volume_Å3": {"HSE06": -3.2, "DD-r²SCAN": -3.5, "r²SCAN": -3.7}, "slopes_of_the_formation_energy": {"meV_per_%_of_biaxial_strain": {"(0 0 1)": {"HSE06": 36, "DD-r²SCAN": 42, "r²SCAN": 43}}, "meV_per_%_of_strain_under_uniaxial_stress": {"[1 0 0]": {"HSE06": 8, "DD-r²SCAN": 9, "r²SCAN": 8}}}}, {"charge": -1, "net_spin_μB": 2, "structure_in_HSE06": {"point_group_within_0.04_Å": "1", "in_words": "One Ti has 6 O at 2.13 to 2.28 Å and 1 F at 2.19 Å, and lies 0.16 Å from a site of Zr, which in the perfect crystal has 7 neighbours at a mean 2.15 Å. One F has 2 Zr at 2.15 to 2.25 Å, 1 Ti at 2.19 Å and 1 O at 2.48 Å, and lies on a site of O, which in the perfect crystal has 3 neighbours at a mean 2.08 Å. The largest moments, in μB, are 1.54 on Ti.", "nearest_atoms_Å": ["Ti -0.93 -0.57 -0.10", "F 0.91 0.60 0.13", "O 0.42 -2.03 -0.88", "Zr 2.18 2.17 -0.59", "O -0.03 -1.18 1.78", "O -2.50 -1.67 0.95", "O -1.47 1.01 -1.58", "Zr 1.66 -0.14 2.12", "O -2.00 -1.61 -1.80", "O -1.93 1.08 1.11", "O 3.16 1.05 1.07"]}, "Bader_charges_and_volumes_in_HSE06": "Ti +1.70 e and 10.0 Å³; F -0.82 e and 12.0 Å³", "elastic_dipole_eV": {"HSE06": [3.5, -0.3, -2.3, -0.7, -1.7, 0.9], "DD-r²SCAN": [4.3, -0.4, -0.9, -0.7, -1.8, 0.8], "r²SCAN": [2.6, -2.2, -2.0, -0.6, -2.3, 1.4]}, "relaxation_volume_Å3": {"HSE06": 0.5, "DD-r²SCAN": 1.6, "r²SCAN": 0.6}, "relaxation_volume_with_the_Fermi_level_at_the_conduction_band_Å3": {"HSE06": 1.0, "DD-r²SCAN": 1.3, "r²SCAN": 0.5}, "slopes_of_the_formation_energy": {"meV_per_%_of_biaxial_strain": {"(0 0 1)": {"HSE06": -61, "DD-r²SCAN": -55, "r²SCAN": -32}}, "meV_per_%_of_strain_under_uniaxial_stress": {"[1 0 0]": {"HSE06": -48, "DD-r²SCAN": -55, "r²SCAN": -49}}}}], "levels": [{"transition": "(+1/0)", "above_the_valence_band_eV": {"HSE06": 3.43, "DD-r²SCAN": 3.72, "r²SCAN": 3.01}, "growth_of_its_distance_from_the_valence_band_meV_per_GPa": {"HSE06": 11, "DD-r²SCAN": 17, "r²SCAN": 14}, "growth_of_its_distance_from_the_conduction_band_meV_per_GPa": {"HSE06": -15, "DD-r²SCAN": -16, "r²SCAN": -13}}, {"transition": "(0/-1)", "above_the_valence_band_eV": {"HSE06": 4.86, "DD-r²SCAN": 5.21, "r²SCAN": 3.98}, "growth_of_its_distance_from_the_valence_band_meV_per_GPa": {"HSE06": 23, "DD-r²SCAN": 31, "r²SCAN": 27}, "growth_of_its_distance_from_the_conduction_band_meV_per_GPa": {"HSE06": -26, "DD-r²SCAN": -30, "r²SCAN": -26}}], "agreement_of_the_methods": "Each of the defect's volumes and slopes has 3 methods. Of the 15 that aren't close to zero, they agree on every sign, and their range is a median 15% of the largest size. They agree on the order of the charges' volumes.", "series_in_HSE06": {"hydrostatic_pressure": {"volume_change_%": [-1.5, 0.0, 1.5], "pressure_GPa": [2.91, 0.0, -3.05], "band_gap_eV": [5.294, 5.296, 5.311], "charge_+1": {"change_in_formation_energy_meV": [-103, 0, 82], "the_same_at_the_conduction_band_meV": [-105, 0, 97], "mean_distance_from_Ti_to_its_4_nearest_O_Å": [1.97, 1.968, 1.967], "mean_distance_from_F_to_its_1_nearest_Ti_Å": [2.125, 2.143, 2.164]}, "charge_0": {"change_in_formation_energy_meV": [-60, 0, 58], "mean_distance_from_Ti_to_its_6_nearest_O_Å": [2.12, 2.132, 2.144], "mean_distance_from_F_to_its_1_nearest_Ti_Å": [2.114, 2.128, 2.143]}, "charge_-1": {"change_in_formation_energy_meV": [18, 0, -5], "mean_distance_from_Ti_to_its_6_nearest_O_Å": [2.195, 2.209, 2.225], "mean_distance_from_F_to_its_2_nearest_Zr_Å": [2.196, 2.2, 2.206]}, "(+1/0)_above_the_valence_band_eV": [3.469, 3.427, 3.403], "(0/-1)_above_the_valence_band_eV": [4.939, 4.86, 4.798]}, "biaxial_strain_on_(0 0 1)": {"strain_%": [-2.0, -1.0, 0.0, 1.0, 2.0], "stress_GPa": [-8.19, -4.09, 0.0, 3.97, 7.74], "volume_change_per_unit_strain": 1.05, "band_gap_eV": [5.553, 5.396, 5.296, 5.226, 5.17], "rise_of_the_valence_top_beyond_its_mean_slope_meV": [-42, -12, 0, -10, -36], "charge_+1": {"change_in_formation_energy_meV": [-315, -144, 0, 108, 179], "the_same_at_the_conduction_band_meV": [-58, -44, 0, 37, 53], "mean_distance_from_Ti_to_its_4_nearest_O_Å": [1.955, 1.963, 1.968, 1.971, 1.971], "mean_distance_from_F_to_its_1_nearest_Ti_Å": [2.105, 2.122, 2.143, 2.168, 2.193]}, "charge_0": {"change_in_formation_energy_meV": [-86, -41, 0, 31, 51], "mean_distance_from_Ti_to_its_6_nearest_O_Å": [2.118, 2.124, 2.132, 2.139, 2.148], "mean_distance_from_F_to_its_1_nearest_Ti_Å": [2.094, 2.11, 2.128, 2.148, 2.168]}, "charge_-1": {"change_in_formation_energy_meV": [132, 64, 0, -59, -117], "mean_distance_from_Ti_to_its_6_nearest_O_Å": [2.187, 2.198, 2.209, 2.221, 2.233], "mean_distance_from_F_to_its_2_nearest_Zr_Å": [2.191, 2.195, 2.2, 2.205, 2.211]}, "(+1/0)_above_the_valence_band_eV": [3.656, 3.53, 3.427, 3.35, 3.298], "(0/-1)_above_the_valence_band_eV": [5.078, 4.965, 4.86, 4.77, 4.693]}, "uniaxial_stress_along_[1 0 0]": {"strain_%": [-1.0, 0.0, 1.0], "stress_GPa": [-2.3, 0.0, 2.43], "volume_change_per_unit_strain": 0.47, "band_gap_eV": [5.296, 5.296, 5.285], "charge_+1": {"change_in_formation_energy_meV": [-52, 0, 50], "the_same_at_the_conduction_band_meV": [-52, 0, 39], "mean_distance_from_Ti_to_its_4_nearest_O_Å": [1.97, 1.968, 1.967], "mean_distance_from_F_to_its_1_nearest_Ti_Å": [2.127, 2.143, 2.163]}, "charge_0": {"change_in_formation_energy_meV": [-8, 0, 6], "mean_distance_from_Ti_to_its_6_nearest_O_Å": [2.13, 2.132, 2.133], "mean_distance_from_F_to_its_1_nearest_Ti_Å": [2.116, 2.128, 2.141]}, "charge_-1": {"change_in_formation_energy_meV": [48, 0, -49], "mean_distance_from_Ti_to_its_6_nearest_O_Å": [2.207, 2.209, 2.211], "mean_distance_from_F_to_its_2_nearest_Zr_Å": [2.204, 2.2, 2.196]}, "(+1/0)_above_the_valence_band_eV": [3.47, 3.427, 3.383], "(0/-1)_above_the_valence_band_eV": [4.916, 4.86, 4.805]}}, "run_times": ["HSE06 relaxation and search for lower states of the perfect supercell, in the DFT code (144 atoms): 37 s on one H200.", "HSE06 relaxation and search for lower states, in the DFT code, 3 runs (144 atoms): 33 to 45 s each on one H100.", "HSE06 relaxations and searches for lower states under strain of the perfect supercell, in the DFT code, 2 runs (144 atoms): 54 to 107 s each on one H100.", "HSE06 relaxations and searches for lower states under strain of the perfect supercell, in the DFT code (144 atoms): 51 s on one H200.", "HSE06 relaxations and searches for lower states under strain, in the DFT code, 3 runs (144 atoms): 211 to 338 s each on one H100.", "DD-r²SCAN relaxation and search for lower states of the perfect supercell, in the DFT code (144 atoms): 49 s on one H200.", "DD-r²SCAN relaxation and search for lower states, in the DFT code, 3 runs (144 atoms): 45 to 88 s each on one H100.", "r²SCAN relaxation and search for lower states of the perfect supercell, in the DFT code (144 atoms): 147 s on 8 vCPUs (AMD EPYC).", "r²SCAN relaxation and search for lower states, in the DFT code, 3 runs (144 atoms): 265 to 753 s each on 8 vCPUs (AMD EPYC 9755, Intel Xeon)."]}